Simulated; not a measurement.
{"formula": "HfNb3(PO4)6", "space_group": "R3", "property": "Bader charges", "method": {"name": "r²SCAN, with Bader's analysis of the density", "program": "our DFT code", "known_error": "In our tests on over 100 crystals, our DFT code's and VASP's mean charges of an element differed by 0.01 e in the median, and by about 0.3 e at most, in perchlorates, where our DFT code's match a calculation with all the electrons."}, "notes": ["Sites are numbered by element in the order of the structure's list, and are given only where an element's atoms differ by 0.05 e or more.", "A Bader charge is not an oxidation state: in a salt it's usually smaller, and in an alloy it also counts how the atoms share the space.", "Our own script averages the atoms' charges, and gives any maximum of the density on a bond between two like atoms of a non-metal or metalloid to those atoms.", "The values leave out spin–orbit coupling.", "The remaining notes are on the crystal's structure and ground state.", "r²SCAN can choose the wrong magnetic order, or give one to a crystal that really has none."], "caution": "The crystal's structure or ground state is in some doubt; see the notes after the results.", "values": {"mean_charges_e": {"Hf": 2.87, "Nb": 2.92, "P": 3.92, "O": -1.47}, "charges_of_unlike_sites_e": {"Nb1": 3.02, "Nb2": 2.98, "Nb3": 2.78, "O1": -1.46, "O2": -1.42, "O3": -1.52, "O4": -1.46, "O5": -1.43, "O6": -1.51, "O7": -1.45, "O8": -1.48}, "mean_basin_volumes_Å3": {"Hf": 9.8, "Nb": 9.3, "P": 2.8, "O": 16.6}}, "structure": {"cell": {"a": 8.774, "c": 22.265}, "sites": [["Hf", "3a", 0, 0, -0.0001], ["Nb", "3a", 0, 0, 0.2179], ["Nb", "3a", 0, 0, 0.5012], ["Nb", "3a", 0, 0, 0.718], ["P", "9b", 0.0495, 0.3839, 0.776], ["P", "9b", 0.0546, 0.6725, 0.2767], ["O", "9b", 0.0097, 0.8231, 0.5539], ["O", "9b", 0.0253, 0.8305, 0.2674], ["O", "9b", 0.0419, 0.207, 0.0549], ["O", "9b", 0.0408, 0.207, 0.7683], ["O", "9b", 0.1555, 0.472, 0.1196], ["O", "9b", 0.161, 0.7059, 0.6165], ["O", "9b", 0.161, 0.4747, 0.8322], ["O", "9b", 0.1688, 0.7092, 0.3323]], "relaxed_in": "r²SCAN", "starting_structure": "a guess, made by putting other elements into another crystal's structure, and relaxing or resizing it with learned potentials"}, "ground_state": {"method": "r²SCAN", "program": "our DFT code", "energy_above_hull_meV_per_atom": 0, "magnetic_order": "ferromagnetic"}, "notes_on_the_results": {"notes": ["The basins leave out 8% of the cell, where the density is under 0.001 electrons per bohr³.", "The remaining notes are on the crystal's structure and ground state.", "Without a U, the gap in r²SCAN of a compound with moments on an open d shell can be several times too narrow."]}, "run_times": {"this_property": ["Our DFT code, r²SCAN single point with Bader charges (34 atoms, 98 k-points, spin-polarised): 76 s on 16 vCPUs (AMD EPYC)."]}}